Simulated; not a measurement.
{"series": "Adsorption of Si(OEt)4 on hydroxylated HfO₂", "what_changes": "its form and face", "about": "These values are gathered from the members' own records, and the series may have further members that aren't given here. A pair of members is compared in the methods that have both. The methods disagree on it if two put it in opposite orders, each by more than any stated margin, and it's otherwise too close to tell if one is within that margin. Signs are counted likewise. A percentage is null where the mean size is within the margin. Agreement between methods doesn't show that they're right.", "quantities": [{"quantity": "adsorption energy, in eV", "methods_and_checks": ["Plane-wave PAW DFT, with one adsorbate in a periodic slab's cell. A learned potential proposed the poses, r²SCAN+rVV10 relaxed the best, and the other functionals took its lowest structure, which they relaxed again on metals and left as it was elsewhere, so another form may be lower in them. Each value is for the lowest structure found in which the adsorbate stays whole, counted from the clean slab and the free adsorbate, and is negative for binding. A member that reacted in every start, or in effect in its lowest structure, is missing. Reactions weren't searched for and no barrier was calculated, so a member with no remark on a lower product may be only metastable too. Members can also differ in their cell, as each one's coverage shows, and unlike surfaces in their slab's thickness and in how fully they're ended."], "members": [{"member": "hydroxylated monoclinic HfO₂(-111), with 2.3 terminal OH and 2.3 bridging OH per nm²", "note": "0.8 per nm²; O bonded to the surface's Hf at 2.16 Å, hydrogen-bonded; its class is unchecked against measurements", "r²SCAN+rVV10": -2.64, "rev-vdW-DF2": -2.1, "RPBE-D3": -1.83, "HSE06-D3": -2.73, "ωB97M-V": -2.75}, {"member": "hydroxylated monoclinic HfO₂(001), with 7.6 bridging OH per nm²", "note": "0.9 per nm²; O bonded to the surface's Hf at 2.21 Å, hydrogen-bonded; its class is unchecked against measurements", "r²SCAN+rVV10": -1.83, "rev-vdW-DF2": -1.46, "RPBE-D3": -1.28, "HSE06-D3": -1.94, "ωB97M-V": -1.94}, {"member": "amorphous HfO₂ with 6.7 OH per nm²", "note": "0.8 per nm²; O bonded to the surface's Hf at 2.25 Å, with 2 Hf–O bonds of the slab opened, reaching below the outermost atoms; its class is unchecked against measurements", "r²SCAN+rVV10": -1.88, "rev-vdW-DF2": -1.45, "RPBE-D3": -1.44, "HSE06-D3": -1.87, "ωB97M-V": -2.06}], "agreement": {"margin": 0.05, "all methods": {"on_each_member's_sign": {"agree": 3, "disagree": 0}, "on_each_pair's_order": {"agree": 2, "disagree": 1}}, "rev-vdW-DF2 against r²SCAN+rVV10": {"on_each_member's_sign": {"agree": 3, "disagree": 0}, "on_each_pair's_order": {"agree": 2, "disagree": 0, "too_close_to_tell": 1}, "mean_difference": 0.447, "mean_absolute_difference_as_percent_of_the_mean_size": 21.1, "mean_absolute_difference_in_changes_between_members_as_percent_of_their_mean_size": 21.0}, "RPBE-D3 against r²SCAN+rVV10": {"on_each_member's_sign": {"agree": 3, "disagree": 0}, "on_each_pair's_order": {"agree": 2, "disagree": 0, "too_close_to_tell": 1}, "mean_difference": 0.6, "mean_absolute_difference_as_percent_of_the_mean_size": 28.3, "mean_absolute_difference_in_changes_between_members_as_percent_of_their_mean_size": 45.7}, "HSE06-D3 against r²SCAN+rVV10": {"on_each_member's_sign": {"agree": 3, "disagree": 0}, "on_each_pair's_order": {"agree": 2, "disagree": 0, "too_close_to_tell": 1}, "mean_difference": -0.0633, "mean_absolute_difference_as_percent_of_the_mean_size": 3.3, "mean_absolute_difference_in_changes_between_members_as_percent_of_their_mean_size": 14.8}, "ωB97M-V against r²SCAN+rVV10": {"on_each_member's_sign": {"agree": 3, "disagree": 0}, "on_each_pair's_order": {"agree": 2, "disagree": 0, "too_close_to_tell": 1}, "mean_difference": -0.133, "mean_absolute_difference_as_percent_of_the_mean_size": 6.3, "mean_absolute_difference_in_changes_between_members_as_percent_of_their_mean_size": 8.6}}}]}